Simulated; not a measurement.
{"formula": "Ca3AuSi3", "space_group": "C2/m", "property": "Bader charges", "method": {"name": "r²SCAN, with Bader's analysis of the density", "program": "our DFT code", "known_error": "In our tests on over 100 crystals, our DFT code's and VASP's mean charges of an element differed by 0.01 e in the median, and by about 0.3 e at most, in perchlorates, where our DFT code's match a calculation with all the electrons."}, "notes": ["Sites are numbered by element in the order of the structure's list, and are given only where an element's atoms differ by 0.05 e or more.", "A Bader charge is not an oxidation state: in a salt it's usually smaller, and in an alloy it also counts how the atoms share the space.", "Our own script averages the atoms' charges, and gives any maximum of the density on a bond between two like atoms of a non-metal or metalloid to those atoms.", "Electrons between the atoms, as in an electride, count as an atom's unless the density has a maximum there.", "The values leave out spin–orbit coupling."], "caution": "The crystal's structure or ground state is in some doubt; see the notes after the results.", "structure": {"cell": {"a": 10.727, "b": 4.42, "c": 14.437, "beta": 112.46}, "sites": [["Ca", "4i", 0.067, 0, 0.386], ["Ca", "4i", 0.0994, 0, 0.9231], ["Ca", "4i", 0.2564, 0, 0.2222], ["Au", "4i", 0.225, 0, 0.6214], ["Si", "4i", 0.385, 0, 0.4512], ["Si", "4i", 0.3963, 0, 0.9261], ["Si", "4i", 0.4486, 0, 0.7766]], "relaxed_in": "r²SCAN", "starting_structure": "a guess, made by putting other elements into a known structure and scaling its cell"}, "values": {"mean_charges_e": {"Ca": 1.38, "Au": -1.28, "Si": -0.95}, "charges_of_unlike_sites_e": {"Ca1": 1.42, "Ca2": 1.35, "Ca3": 1.37, "Si1": -0.34, "Si2": -1.32, "Si3": -1.19}, "mean_basin_volumes_Å3": {"Ca": 14.4, "Au": 28.9, "Si": 28.7}}, "ground_state": {"method": "r²SCAN", "program": "our DFT code", "energy_above_hull_meV_per_atom": 6, "magnetic_order": "none"}, "notes_on_the_results": {"notes": ["The remaining notes are on the crystal's structure and ground state.", "The crystal's relaxation moved far from the starting structure."]}, "run_times": {"this_property": ["Our DFT code, r²SCAN single point with Bader charges (14 atoms, 288 k-points): 18 s on 16 vCPUs (AMD EPYC)."]}}